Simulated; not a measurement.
{"formula": "Ca2SiTe4", "space_group": "Pnma", "property": "Bader charges", "method": {"name": "r²SCAN+rVV10, with Bader's analysis of the density", "program": "our DFT code", "known_error": "In our tests on over 100 crystals, our DFT code's and VASP's mean charges of an element differed by 0.01 e in the median, and by about 0.3 e at most, in perchlorates, where our DFT code's match a calculation with all the electrons."}, "notes": ["A Bader charge is not an oxidation state: in a salt it's usually smaller, and in an alloy it also counts how the atoms share the space.", "Our own script averages the atoms' charges, and gives any maximum of the density on a bond between two like atoms of a non-metal or metalloid to those atoms.", "The values leave out spin–orbit coupling.", "The remaining notes are on the crystal's structure and ground state.", "The gap in r²SCAN+rVV10 is typically 20 to 30% too narrow, by our tests.", "With spin–orbit coupling a gap in r²SCAN+rVV10 is usually too narrow, so it needn't be nearer the real one than the gap without."], "caution": "The crystal's structure or ground state is in some doubt; see the notes after the results.", "values": {"mean_charges_e": {"Ca": 1.48, "Si": 0.98, "Te": -0.98}, "mean_basin_volumes_Å3": {"Ca": 15.1, "Si": 16.1, "Te": 49.7}}, "structure": {"cell": {"a": 15.109, "b": 9.156, "c": 7.101}, "sites": [["Ca", "4a", 0, 0, 0], ["Ca", "4c", 0.2293, 0.25, 0.474], ["Si", "4c", 0.4091, 0.25, 0.8964], ["Te", "4c", 0.0643, 0.25, 0.7356], ["Te", "4c", 0.4092, 0.25, 0.2479], ["Te", "8d", 0.172, 0.5352, 0.2528]], "relaxed_in": "r²SCAN+rVV10", "starting_structure": "a guess, made by putting other elements into another crystal's structure, and relaxing or resizing it with learned potentials"}, "ground_state": {"method": "r²SCAN+rVV10", "program": "our DFT code", "energy_above_hull_meV_per_atom": 50, "magnetic_order": "none"}, "notes_on_the_results": {"notes": ["The remaining notes are on the crystal's structure and ground state.", "The ground state's band edges weren't searched for again with spin–orbit coupling, so its gap with that may be too wide."]}, "run_times": {"this_property": ["Our DFT code, r²SCAN+rVV10 single point with Bader charges (28 atoms, 48 k-points): 56 s on 16 vCPUs (AMD EPYC)."]}}